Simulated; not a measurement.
{"formula": "Ca2Rh3Au", "space_group": "R-3m", "property": "Bader charges", "method": {"name": "r²SCAN, with Bader's analysis of the density", "program": "our DFT code", "known_error": "In our tests on over 100 crystals, our DFT code's and VASP's mean charges of an element differed by 0.01 e in the median, and by about 0.3 e at most, in perchlorates, where our DFT code's match a calculation with all the electrons."}, "notes": ["A Bader charge is not an oxidation state: in a salt it's usually smaller, and in an alloy it also counts how the atoms share the space.", "Our own script averages the atoms' charges, and gives any maximum of the density on a bond between two like atoms of a non-metal or metalloid to those atoms.", "Electrons between the atoms, as in an electride, count as an atom's unless the density has a maximum there.", "The values leave out spin–orbit coupling."], "caution": "The crystal's structure or ground state is in some doubt; see the notes after the results.", "structure": {"cell": {"a": 5.353, "c": 13.314}, "sites": [["Ca", "6c", 0, 0, 0.3783], ["Rh", "9d", 0.5, 0, 0.5], ["Au", "3a", 0, 0, 0]], "relaxed_in": "r²SCAN", "starting_structure": "a guess, made by putting other elements into another crystal's structure, and relaxing or resizing it with learned potentials"}, "values": {"mean_charges_e": {"Ca": 1.36, "Rh": -0.63, "Au": -0.83}, "mean_basin_volumes_Å3": {"Ca": 13.0, "Rh": 20.5, "Au": 22.5}}, "ground_state": {"method": "r²SCAN", "program": "our DFT code", "energy_above_hull_meV_per_atom": 1, "magnetic_order": "antiferromagnetic"}, "notes_on_the_results": {"notes": ["The remaining notes are on the crystal's structure and ground state.", "Only some starts reach its moments, and DFT often gives such a metal moments that the real one lacks, so this one's may not be real."]}, "run_times": {"this_property": ["Our DFT code, r²SCAN single point with Bader charges (12 atoms, 512 k-points, spin-polarised): 25 s on 16 vCPUs (AMD EPYC)."]}}